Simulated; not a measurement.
{"series": "Adsorption of H2S on bixbyite In₂O₃(111)", "what_changes": "how the surface is ended", "about": "These values are gathered from the members' own records, and the series may have further members that aren't given here. A pair of members is compared in the methods that have both. The methods disagree on it if two put it in opposite orders, each by more than any stated margin, and it's otherwise too close to tell if one is within that margin. Signs are counted likewise. A percentage is null where the mean size is within the margin. Agreement between methods doesn't show that they're right.", "quantities": [{"quantity": "adsorption energy, in eV", "methods_and_checks": ["Plane-wave PAW DFT, with one adsorbate in a periodic slab's cell. A learned potential proposed the poses, r²SCAN+rVV10 relaxed the best, and the other functionals took its lowest structure, which they relaxed again on metals and left as it was elsewhere, so another form may be lower in them. Each value is for the lowest structure found in which the adsorbate stays whole, counted from the clean slab and the free adsorbate, and is negative for binding. A member that reacted in every start, or in effect in its lowest structure, is missing. Reactions weren't searched for and no barrier was calculated, so a member with no remark on a lower product may be only metastable too. Members can also differ in their cell, as each one's coverage shows, and unlike surfaces in their slab's thickness and in how fully they're ended."], "members": [{"member": "bare bixbyite In₂O₃(111)", "note": "0.6 per nm²; S bonded to the surface's In at 2.82 Å, hydrogen-bonded; the search also met a lower product of a reaction, at -2.35 eV in r²SCAN+rVV10; its class is unchecked against measurements", "r²SCAN+rVV10": -0.71, "rev-vdW-DF2": -0.6, "RPBE-D3": -0.55, "HSE06-D3": -0.72, "ωB97M-V": -0.64}, {"member": "fluorinated bixbyite In₂O₃(111), with 3.4 bridging F per nm²", "note": "0.6 per nm²; S bonded to the surface's In at 2.73 Å, hydrogen-bonded; the search also met a lower product of a reaction, at -1.08 eV in r²SCAN+rVV10; its class is unchecked against measurements", "r²SCAN+rVV10": -0.88, "rev-vdW-DF2": -0.77, "RPBE-D3": -0.69, "HSE06-D3": -0.92, "ωB97M-V": -0.79}, {"member": "fluorinated bixbyite In₂O₃(111), with 10.1 F per nm²", "note": "0.6 per nm²; S bonded to the surface's In at 2.61 Å, hydrogen-bonded, with 1 In–O bond of the slab opened; its class is unchecked against measurements", "r²SCAN+rVV10": -1.16, "rev-vdW-DF2": -1.04, "RPBE-D3": -0.93, "HSE06-D3": -1.17, "ωB97M-V": -1.1}, {"member": "hydroxylated bixbyite In₂O₃(111), with 3.4 bridging OH per nm²", "note": "0.6 per nm²; hydrogen-bonded; the search also met a lower product of a reaction, at -1.50 eV in r²SCAN+rVV10; its class is unchecked against measurements", "r²SCAN+rVV10": -0.62, "rev-vdW-DF2": -0.56, "RPBE-D3": -0.57, "HSE06-D3": -0.66, "ωB97M-V": -0.52}], "agreement": {"margin": 0.05, "all methods": {"on_each_member's_sign": {"agree": 4, "disagree": 0}, "on_each_pair's_order": {"agree": 5, "disagree": 0, "too_close_to_tell": 1}}, "rev-vdW-DF2 against r²SCAN+rVV10": {"on_each_member's_sign": {"agree": 4, "disagree": 0}, "on_each_pair's_order": {"agree": 5, "disagree": 0, "too_close_to_tell": 1}, "mean_difference": 0.1, "mean_absolute_difference_as_percent_of_the_mean_size": 11.9, "mean_absolute_difference_in_changes_between_members_as_percent_of_their_mean_size": 10.1}, "RPBE-D3 against r²SCAN+rVV10": {"on_each_member's_sign": {"agree": 4, "disagree": 0}, "on_each_pair's_order": {"agree": 5, "disagree": 0, "too_close_to_tell": 1}, "mean_difference": 0.157, "mean_absolute_difference_as_percent_of_the_mean_size": 18.7, "mean_absolute_difference_in_changes_between_members_as_percent_of_their_mean_size": 31.8}, "HSE06-D3 against r²SCAN+rVV10": {"on_each_member's_sign": {"agree": 4, "disagree": 0}, "on_each_pair's_order": {"agree": 6, "disagree": 0}, "mean_difference": -0.025, "mean_absolute_difference_as_percent_of_the_mean_size": 3.0, "mean_absolute_difference_in_changes_between_members_as_percent_of_their_mean_size": 6.7}, "ωB97M-V against r²SCAN+rVV10": {"on_each_member's_sign": {"agree": 4, "disagree": 0}, "on_each_pair's_order": {"agree": 6, "disagree": 0}, "mean_difference": 0.08, "mean_absolute_difference_as_percent_of_the_mean_size": 9.5, "mean_absolute_difference_in_changes_between_members_as_percent_of_their_mean_size": 7.8}}}]}